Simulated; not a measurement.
{"title": "Ordered monolayers of R–PO(OH)₂ (R = dodecyl) on bare Pd(111)", "method": "Plane-wave PAW DFT in VASP 6.6.1, at 0 K with no vibrations. rev-vdW-DF2 relaxed the structures, and r²SCAN+rVV10, optB88-vdW and BEEF-vdW are single points on those. The three vdW-DFs use VASP's recommended PAW datasets at 500 eV, and r²SCAN+rVV10 harder ones at 600 eV. The single points have real-space projectors, a dipole correction and on a metal a finer mesh of k-points than the relaxations. Smearing is Gaussian, of 0.15 eV on a metal and otherwise 0.03, and energies are extrapolated to none. At each density, rigid molecules with extended chains were packed from random starts, the learned potential PET-MAD-S with D3 relaxed and varied the best of those, and DFT relaxed the lowest few. The free molecule is the lowest of up to four conformers, with its chain extended. A second search on the potential began from the lowest arrangements of the heads and their protons that it had found with ethyl tails.", "known_errors": "This kind of calculation missed our marks against measured monolayers, each of which was compared at its measured density, or else at the one with the lowest energy per molecule. For 33 layers the change of work function was off by 0.5 to 0.6 eV (69 to 87%, by the functional), mostly too negative, which is about as poor as guessing one value. Only 8 of those were measured from a clean face, and there rev-vdW-DF2 was off by 0.4 eV (56%). The tilts of 22 were off by 23° (109%), mostly too large. The thicknesses of 13 were off by 18%, and the densities of 18 by 19%, both mostly too small. The energies are unchecked. A second, harder search of 55 random layers found a packing over 0.1 eV lower for 3 of them, by up to 0.3 eV (16%). It moved their changes of work function, which depend strongly on the packing, by about 0.14 eV (12%) on average, and by up to 1.6 eV. Finer k-points moved 16 layers' energies by at most 0.02 eV (0.3% on average). The layer is a perfect crystal with at most three molecules in its cell, on a flat face. So small a cell can space the heads unevenly, which overstates a layer's crowding. A real layer has disordered chains, domains and pinholes, and may rebuild the face, as thiolates do on Cu, Ag and Au by binding adatoms. The search started from the stated form of the head, with acidic protons free to move, so another form may be lower. No barrier to forming the layer, or to its falling apart, was calculated. The energies leave out the entropy that a gas loses on binding, and any solvent, so they don't by themselves say which density forms. ", "face": {"name": "bare Pd(111)", "made": "The slab was cut from the bulk crystal, with 4 atomic layers. The lowest 2 are held at the bulk's places. It keeps the lattice constants of r²SCAN+rVV10, and was relaxed again in each layer's own cell.", "caveat": "r²SCAN+rVV10 makes this slab magnetic, which is probably an artefact of the functional, and an adsorbate that quenches its moments pays for that. The values here are with no spin."}, "molecule": {"formula": "C₁₂H₂₇O₃P", "smiles": "OP(=O)(O)CCCCCCCCCCCC", "R": "dodecyl"}, "equation": "R–PO(OH)₂ → RPO₃H* + ½ H₂", "notation": "* marks what is on the face, and a negative energy is downhill from the clean face and the gas. A tilt is from the face's normal, and the thickness runs from the clean face's highest atom to each molecule's highest, both other than H, and is averaged over the cell's molecules. The change of work function is that of the vacuum level over the face, against that under the slab.", "layers": [{"molecules_per_nm²": 5.09, "area_per_molecule_Å²": 19.7, "molecules_in_the_cell": 1, "k_points": "10×10", "energy_of_the_equation_per_molecule_eV": {"rev-vdW-DF2": -1.73, "r²SCAN+rVV10": -2.02, "optB88-vdW": -2.28, "BEEF-vdW": -0.77}, "energy_per_area_in_rev-vdW-DF2_eV_per_nm²": -8.8, "change_of_work_function_eV": {"rev-vdW-DF2": -1.69, "r²SCAN+rVV10": -1.55, "optB88-vdW": -1.67, "BEEF-vdW": -1.45}, "work_function_of_the_clean_slab_eV": {"rev-vdW-DF2": 5.61, "r²SCAN+rVV10": 5.34, "optB88-vdW": 5.59, "BEEF-vdW": 5.48}, "tilt_of_each_tail_degrees": [32], "thickness_Å": 16.2, "gauche_bonds_within_the_cell's_tails": 0, "each_molecule's_bonds_to_the_face_Å": ["O–Pd 2.10, O–Pd 2.17"], "packings_relaxed_with_the_potential": 201, "DFT's_other_packings_above_it_eV_per_molecule": [0.03, 0.08]}, {"molecules_per_nm²": 4.36, "area_per_molecule_Å²": 22.9, "molecules_in_the_cell": 2, "k_points": "4×9", "energy_of_the_equation_per_molecule_eV": {"rev-vdW-DF2": -1.86, "r²SCAN+rVV10": -2.14, "optB88-vdW": -2.39, "BEEF-vdW": -1.06}, "energy_per_area_in_rev-vdW-DF2_eV_per_nm²": -8.1, "change_of_work_function_eV": {"rev-vdW-DF2": -1.62, "r²SCAN+rVV10": -1.49, "optB88-vdW": -1.56, "BEEF-vdW": -1.37}, "work_function_of_the_clean_slab_eV": {"rev-vdW-DF2": 5.57, "r²SCAN+rVV10": 5.34, "optB88-vdW": 5.57, "BEEF-vdW": 5.48}, "tilt_of_each_tail_degrees": [43, 41], "thickness_Å": 14.5, "gauche_bonds_within_the_cell's_tails": 0, "each_molecule's_bonds_to_the_face_Å": ["O–Pd 2.12, O–Pd 2.13", "O–Pd 2.16, O–Pd 2.23"], "packings_relaxed_with_the_potential": 240, "DFT's_other_packings_above_it_eV_per_molecule": [0.0, 0.0, 0.01], "doubts": ["Some of these results are doubtful; see the notes after them."], "notes_on_the_results": {"doubts": ["A run with spin in rev-vdW-DF2, on the relaxations' k-points, kept 0.5 μB a cell, which the values leave out."]}}, {"molecules_per_nm²": 3.81, "area_per_molecule_Å²": 26.2, "molecules_in_the_cell": 1, "k_points": "8×9", "energy_of_the_equation_per_molecule_eV": {"rev-vdW-DF2": -1.97, "r²SCAN+rVV10": -2.22, "optB88-vdW": -2.5, "BEEF-vdW": -1.2}, "energy_per_area_in_rev-vdW-DF2_eV_per_nm²": -7.5, "change_of_work_function_eV": {"rev-vdW-DF2": -1.21, "r²SCAN+rVV10": -1.09, "optB88-vdW": -1.18, "BEEF-vdW": -0.98}, "work_function_of_the_clean_slab_eV": {"rev-vdW-DF2": 5.6, "r²SCAN+rVV10": 5.33, "optB88-vdW": 5.58, "BEEF-vdW": 5.47}, "tilt_of_each_tail_degrees": [50], "thickness_Å": 13.0, "gauche_bonds_within_the_cell's_tails": 0, "each_molecule's_bonds_to_the_face_Å": ["O–Pd 2.11, O–Pd 2.17"], "packings_relaxed_with_the_potential": 240, "DFT's_other_packings_above_it_eV_per_molecule": [0.04, 0.13]}], "between_the_densities": {"molecules_per_nm²_with_the_lowest_energy_per_molecule": {"rev-vdW-DF2": 3.81, "r²SCAN+rVV10": 3.81, "optB88-vdW": 3.81, "BEEF-vdW": 3.81}, "one_density_is_within_0.05_eV_of_the_lowest_in_every_method": true, "energy_of_each_added_molecule_eV": {"from 3.81 to 4.36 per nm²": {"rev-vdW-DF2": -1.1, "r²SCAN+rVV10": -1.6, "optB88-vdW": -1.6, "BEEF-vdW": -0.1}, "from 4.36 to 5.09 per nm²": {"rev-vdW-DF2": -1.0, "r²SCAN+rVV10": -1.3, "optB88-vdW": -1.6, "BEEF-vdW": 0.9}}, "note": "An added molecule's energy is a small difference between two layers, which magnifies their errors several times."}, "structure_of_one_layer": {"molecules_per_nm²": 5.09, "cell_Å": [[-4.126, 2.382, 0.0], [-0.0, -4.765, 0.0], [0.0, 0.0, 48.0]], "atoms_Å": ["Pd -1.38 -0.79 1.00 held", "Pd 0.00 -1.59 3.25 held", "Pd -2.75 -0.01 5.51", "Pd -1.39 -0.78 7.79", "Pd -2.75 -3.18 1.00 held", "Pd -1.38 -3.97 3.25 held", "Pd -4.13 -2.38 5.49", "Pd -2.76 1.60 7.75", "Pd 0.00 -3.18 1.00 held", "Pd -2.75 -1.59 3.25 held", "Pd -1.38 -2.38 5.50", "Pd -4.13 -0.76 7.76", "O -0.16 -3.18 9.86", "P -0.23 -4.55 10.52", "O -1.27 -5.51 9.95", "O 1.23 -5.21 10.45", "C -0.59 -4.31 12.27", "C 0.41 -3.40 12.99", "C -0.06 -3.03 14.40", "C 0.91 -2.13 15.16", "C 0.40 -1.75 16.55", "C 1.35 -0.83 17.32", "C 0.82 -0.46 18.71", "C 1.76 0.45 19.50", "C 1.21 0.80 20.89", "C 2.13 1.68 21.72", "C 1.55 2.01 23.10", "C 2.48 2.86 23.96", "H 1.95 -4.51 10.33", "H -1.61 -3.87 12.30", "H -0.65 -5.30 12.75", "H 0.55 -2.48 12.39", "H 1.39 -3.89 13.03", "H -0.22 -3.96 14.98", "H -1.05 -2.54 14.34", "H 1.09 -1.21 14.57", "H 1.89 -2.63 15.24", "H 0.22 -2.67 17.14", "H -0.59 -1.26 16.46", "H 1.53 0.09 16.73", "H 2.33 -1.33 17.42", "H 0.64 -1.38 19.29", "H -0.16 0.03 18.60", "H 1.94 1.38 18.93", "H 2.74 -0.04 19.60", "H 1.01 -0.14 21.44", "H 0.22 1.29 20.78", "H 2.33 2.62 21.17", "H 3.11 1.19 21.84", "H 0.58 2.52 22.97", "H 1.32 1.06 23.63", "H 2.03 3.10 24.93", "H 2.71 3.81 23.45", "H 3.43 2.35 24.15"]}, "run_times": ["rev-vdW-DF2 relaxation of a molecule in VASP, with the learned potential PET-MAD-S choosing the steps, 4 runs (43 atoms): 391 to 605 s each on 32 vCPUs (AMD EPYC, Intel Xeon).", "single points of a molecule in VASP, in rev-vdW-DF2, optB88-vdW, BEEF-vdW (43 atoms): 412 s on 32 vCPUs (AMD EPYC).", "single points of a molecule in VASP, in r²SCAN+rVV10 (43 atoms): 683 s on 32 vCPUs (AMD EPYC).", "rev-vdW-DF2 relaxation of a molecule in VASP, with the learned potential PET-MAD-S choosing the steps (2 atoms): 160 s on 8 vCPUs (AMD EPYC).", "single points of a molecule in VASP, in rev-vdW-DF2, optB88-vdW, BEEF-vdW (2 atoms): 206 s on 8 vCPUs (AMD EPYC).", "single points of a molecule in VASP, in r²SCAN+rVV10 (2 atoms): 183 s on 8 vCPUs (AMD EPYC).", "search over packings with the learned potential PET-MAD-S and D3, 12 runs (24 to 58 atoms): 130 to 482 s each on 16 vCPUs (AMD EPYC).", "rev-vdW-DF2 relaxation in VASP, with the learned potential PET-MAD-S choosing the steps, 10 runs (54 to 112 atoms): 1,062 to 14,646 s each on 32 vCPUs (AMD EPYC, Intel Xeon).", "rev-vdW-DF2 relaxation in VASP, with the learned potential PET-MAD-S choosing the steps, 6 runs (12 to 28 atoms): 440 to 1,788 s each on 16 vCPUs (AMD EPYC, Intel Xeon).", "single points in VASP, in rev-vdW-DF2, optB88-vdW, BEEF-vdW, 3 runs (54 to 112 atoms): 1,889 to 4,457 s each on 32 vCPUs (AMD EPYC).", "single points in VASP, in r²SCAN+rVV10, 6 runs (12 to 112 atoms): 2,171 to 26,544 s each on 32 vCPUs (AMD EPYC, Intel Xeon).", "single points in VASP, in rev-vdW-DF2, with spin, 3 runs (54 to 112 atoms): 1,177 to 4,587 s each on 32 vCPUs (AMD EPYC).", "single points in VASP, in rev-vdW-DF2, optB88-vdW, BEEF-vdW, 3 runs (12 to 28 atoms): 1,372 to 3,047 s each on 16 vCPUs (AMD EPYC, Intel Xeon).", "search over packings with the learned potential PET-MAD-S and D3, 6 runs (52 to 112 atoms): 272 to 991 s each on 32 vCPUs (AMD EPYC, Intel Xeon)."]}